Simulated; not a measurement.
{"series": "Paramagnetic pairs with an interstitial H in orthorhombic Si₂N₂O, at the charge -2", "what_changes": "its partner (a small v is a vacancy)", "about": "These values are gathered from the members' own records, and the series may have further members that aren't given here. A pair of members is compared in the methods that have both. The methods disagree on it if two put it in opposite orders, each by more than any stated margin, and it's otherwise too close to tell if one is within that margin. Signs are counted likewise. A percentage is null where the mean size is within the margin. Agreement between methods doesn't show that they're right.", "quantities": [{"quantity": "the principal hyperfine coupling of ¹⁴N, for the shell and along the axis where it's largest in HSE06, in MHz", "methods_and_checks": ["These are calculated by DFT in VASP, in HSE06, a dielectric-dependent PBE0, r²SCAN and PBEsol, all at HSE06's static structure, with no spin–orbit coupling. Even in the hybrids, a small isotropic part can be off by tens of per cent or more for that reason, as each record's tests on radicals show. Each cell has one k-point. For the same spin density a coupling goes as 1/S. Against measured couplings, HSE06's median error in size was 7% for nuclei other than transition-metal guests' own, which passed our check, and 39% for those, which missed it: d³ and d⁵ ions were too small, and the d⁷ and d⁸ ions of Co, Ni and Cu too large."], "members": [{"member": "v_O, S = 1/2", "HSE06": 44.9, "DD-PBE0": 44.7, "r²SCAN": 46.2, "PBEsol": 44.1}, {"member": "v_Si, S = 1/2", "HSE06": 114.0, "DD-PBE0": 117.0, "r²SCAN": 132.0, "PBEsol": 89.2}], "agreement": {"margin": 1.0, "all methods": {"on_each_member's_sign": {"agree": 2, "disagree": 0}, "on_each_pair's_order": {"agree": 1, "disagree": 0}}, "DD-PBE0 against HSE06": {"on_each_member's_sign": {"agree": 2, "disagree": 0}, "on_each_pair's_order": {"agree": 1, "disagree": 0}, "mean_difference": 1.4, "mean_absolute_difference_as_percent_of_the_mean_size": 2.0, "mean_absolute_difference_in_changes_between_members_as_percent_of_their_mean_size": 4.6}, "r²SCAN against HSE06": {"on_each_member's_sign": {"agree": 2, "disagree": 0}, "on_each_pair's_order": {"agree": 1, "disagree": 0}, "mean_difference": 9.65, "mean_absolute_difference_as_percent_of_the_mean_size": 12.1, "mean_absolute_difference_in_changes_between_members_as_percent_of_their_mean_size": 24.2}, "PBEsol against HSE06": {"on_each_member's_sign": {"agree": 2, "disagree": 0}, "on_each_pair's_order": {"agree": 1, "disagree": 0}, "mean_difference": -12.8, "mean_absolute_difference_as_percent_of_the_mean_size": 16.1, "mean_absolute_difference_in_changes_between_members_as_percent_of_their_mean_size": 34.7}}}, {"quantity": "the principal hyperfine coupling of ¹⁷O, for the shell and along the axis where it's largest in HSE06, in MHz", "methods_and_checks": ["These are calculated by DFT in VASP, in HSE06, a dielectric-dependent PBE0, r²SCAN and PBEsol, all at HSE06's static structure, with no spin–orbit coupling. Even in the hybrids, a small isotropic part can be off by tens of per cent or more for that reason, as each record's tests on radicals show. Each cell has one k-point. For the same spin density a coupling goes as 1/S. Against measured couplings, HSE06's median error in size was 7% for nuclei other than transition-metal guests' own, which passed our check, and 39% for those, which missed it: d³ and d⁵ ions were too small, and the d⁷ and d⁸ ions of Co, Ni and Cu too large."], "members": [{"member": "v_O, S = 1/2", "HSE06": -11.8, "DD-PBE0": -11.6, "r²SCAN": -12.3, "PBEsol": -13.0}, {"member": "v_Si, S = 1/2", "HSE06": -6.29, "DD-PBE0": -6.37, "r²SCAN": -6.56, "PBEsol": -5.14}], "agreement": {"margin": 1.0, "all methods": {"on_each_member's_sign": {"agree": 2, "disagree": 0}, "on_each_pair's_order": {"agree": 1, "disagree": 0}}, "DD-PBE0 against HSE06": {"on_each_member's_sign": {"agree": 2, "disagree": 0}, "on_each_pair's_order": {"agree": 1, "disagree": 0}, "mean_difference": 0.06, "mean_absolute_difference_as_percent_of_the_mean_size": 1.5, "mean_absolute_difference_in_changes_between_members_as_percent_of_their_mean_size": 5.1}, "r²SCAN against HSE06": {"on_each_member's_sign": {"agree": 2, "disagree": 0}, "on_each_pair's_order": {"agree": 1, "disagree": 0}, "mean_difference": -0.385, "mean_absolute_difference_as_percent_of_the_mean_size": 4.3, "mean_absolute_difference_in_changes_between_members_as_percent_of_their_mean_size": 4.2}, "PBEsol against HSE06": {"on_each_member's_sign": {"agree": 2, "disagree": 0}, "on_each_pair's_order": {"agree": 1, "disagree": 0}, "mean_difference": -0.025, "mean_absolute_difference_as_percent_of_the_mean_size": 13.0, "mean_absolute_difference_in_changes_between_members_as_percent_of_their_mean_size": 42.6}}}, {"quantity": "the principal hyperfine coupling of ²⁹Si, for the shell and along the axis where it's largest in HSE06, in MHz", "methods_and_checks": ["These are calculated by DFT in VASP, in HSE06, a dielectric-dependent PBE0, r²SCAN and PBEsol, all at HSE06's static structure, with no spin–orbit coupling. Even in the hybrids, a small isotropic part can be off by tens of per cent or more for that reason, as each record's tests on radicals show. Each cell has one k-point. For the same spin density a coupling goes as 1/S. Against measured couplings, HSE06's median error in size was 7% for nuclei other than transition-metal guests' own, which passed our check, and 39% for those, which missed it: d³ and d⁵ ions were too small, and the d⁷ and d⁸ ions of Co, Ni and Cu too large."], "members": [{"member": "v_O, S = 1/2", "HSE06": -159.0, "DD-PBE0": -158.0, "r²SCAN": -156.0, "PBEsol": -162.0}, {"member": "v_Si, S = 1/2", "HSE06": 37.9, "DD-PBE0": 39.7, "r²SCAN": 37.8, "PBEsol": 29.0}], "agreement": {"margin": 1.0, "all methods": {"on_each_member's_sign": {"agree": 2, "disagree": 0}, "on_each_pair's_order": {"agree": 1, "disagree": 0}}, "DD-PBE0 against HSE06": {"on_each_member's_sign": {"agree": 2, "disagree": 0}, "on_each_pair's_order": {"agree": 1, "disagree": 0}, "mean_difference": 1.4, "mean_absolute_difference_as_percent_of_the_mean_size": 1.4, "mean_absolute_difference_in_changes_between_members_as_percent_of_their_mean_size": 0.4}, "r²SCAN against HSE06": {"on_each_member's_sign": {"agree": 2, "disagree": 0}, "on_each_pair's_order": {"agree": 1, "disagree": 0}, "mean_difference": 1.45, "mean_absolute_difference_as_percent_of_the_mean_size": 1.6, "mean_absolute_difference_in_changes_between_members_as_percent_of_their_mean_size": 1.6}, "PBEsol against HSE06": {"on_each_member's_sign": {"agree": 2, "disagree": 0}, "on_each_pair's_order": {"agree": 1, "disagree": 0}, "mean_difference": -5.95, "mean_absolute_difference_as_percent_of_the_mean_size": 6.0, "mean_absolute_difference_in_changes_between_members_as_percent_of_their_mean_size": 3.0}}}]}